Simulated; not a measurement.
{"series": "Wet etching by HF₂⁻, with 3 further water molecules: Ge–GeH₃, with H or OH on the centre", "what_changes": "the number of OH groups on the centre", "about": "These values are gathered from the members' own records, and the series may have further members that aren't given here. A pair of members is compared in the methods that have both. The methods disagree on it if two put it in opposite orders, each by more than any stated margin, and it's otherwise too close to tell if one is within that margin. Signs are counted likewise. A percentage is null where the mean size is within the margin. Agreement between methods doesn't show that they're right.", "quantities": [{"quantity": "the free-energy barrier at 25 °C, in kJ/mol, as the largest rise from the separate reactants, their complex or an intermediate", "methods_and_checks": ["Each cluster is a free molecule, whose name gives the bond that breaks after a dash, or as atoms 1 and 2 of its SMILES, and one step's rate isn't a film's etch rate. The functionals' values are def2-TZVPD single points by PySCF 2.15.1, in SMD water unless another continuum is named, on B3LYP-D4's structures, which a learned potential proposed, and with B3LYP-D4's vibrations. Any CCSD(T) is Psi4 1.11's DLPNO, with MP2's correction to the basis limit and ωB97M-V's solvation. The separate reactants are the cluster alone, and the etchant with its waters, each at 1 mol/L but for water, which is pure. Every method's barrier is along the path whose top is the lowest found by ωB97M-V, though it may start from a minimum beside that path, and every method's highest free energy is on that same path, which needn't be the lowest by the other methods. These calculations missed their check against measurements. ωB97M-V's barriers are 13 kJ/mol (17%) off on average for molecules in water, and order 49 of 53 clearly different pairs rightly, but its differences are about as far off as the measured ones are large. Against films' etch rates it's 27 kJ/mol (30%) off for Si, Ge and their compounds, and 44 (54%) too low for metals' oxides. It orders only 24 of 35 clear pairs of films rightly, and wrongly makes nitride faster than silica in dilute HF, and Ge slower than Si in H₂O₂."], "members": [{"member": "GeH₃–GeH₃", "note": "Direct. Its record lists a doubt.", "ωB97M-V": 154.9, "PBE0-D3(BJ)": 157.5, "r²SCAN-D4": 154.8, "LC-ωPBE-D3(BJ)": 175.9, "ωB97M-V in C-PCM": 150.9}, {"member": "GeH₂(OH)–GeH₃", "note": "Direct. Its record lists a doubt.", "ωB97M-V": 132.1, "PBE0-D3(BJ)": 135.6, "r²SCAN-D4": 125.6, "LC-ωPBE-D3(BJ)": 155.1, "ωB97M-V in C-PCM": 127.7}, {"member": "GeH(OH)₂–GeH₃", "note": "Associative.", "ωB97M-V": 130.3, "PBE0-D3(BJ)": 127.5, "r²SCAN-D4": 117.7, "LC-ωPBE-D3(BJ)": 152.1, "ωB97M-V in C-PCM": 117.0}, {"member": "Ge(OH)₃–GeH₃", "note": "Associative.", "ωB97M-V": 145.2, "PBE0-D3(BJ)": 141.9, "r²SCAN-D4": 131.3, "LC-ωPBE-D3(BJ)": 166.6, "ωB97M-V in C-PCM": 127.0}], "agreement": {"margin": 4.0, "all methods": {"on_each_member's_sign": {"agree": 4, "disagree": 0}, "on_each_pair's_order": {"agree": 4, "disagree": 0, "too_close_to_tell": 2}}, "PBE0-D3(BJ) against ωB97M-V": {"on_each_member's_sign": {"agree": 4, "disagree": 0}, "on_each_pair's_order": {"agree": 5, "disagree": 0, "too_close_to_tell": 1}, "mean_difference": 0.0, "mean_absolute_difference_as_percent_of_the_mean_size": 2.2, "mean_absolute_difference_in_changes_between_members_as_percent_of_their_mean_size": 29.7}, "r²SCAN-D4 against ωB97M-V": {"on_each_member's_sign": {"agree": 4, "disagree": 0}, "on_each_pair's_order": {"agree": 5, "disagree": 0, "too_close_to_tell": 1}, "mean_difference": -8.27, "mean_absolute_difference_as_percent_of_the_mean_size": 5.9, "mean_absolute_difference_in_changes_between_members_as_percent_of_their_mean_size": 54.7}, "LC-ωPBE-D3(BJ) against ωB97M-V": {"on_each_member's_sign": {"agree": 4, "disagree": 0}, "on_each_pair's_order": {"agree": 5, "disagree": 0, "too_close_to_tell": 1}, "mean_difference": 21.8, "mean_absolute_difference_as_percent_of_the_mean_size": 15.5, "mean_absolute_difference_in_changes_between_members_as_percent_of_their_mean_size": 7.4}, "ωB97M-V in C-PCM against ωB97M-V": {"on_each_member's_sign": {"agree": 4, "disagree": 0}, "on_each_pair's_order": {"agree": 4, "disagree": 0, "too_close_to_tell": 2}, "mean_difference": -9.97, "mean_absolute_difference_as_percent_of_the_mean_size": 7.1, "mean_absolute_difference_in_changes_between_members_as_percent_of_their_mean_size": 59.3}}}, {"quantity": "the path's highest free energy above the separate reactants at 25 °C, in kJ/mol", "methods_and_checks": ["Each cluster is a free molecule, whose name gives the bond that breaks after a dash, or as atoms 1 and 2 of its SMILES, and one step's rate isn't a film's etch rate. The functionals' values are def2-TZVPD single points by PySCF 2.15.1, in SMD water unless another continuum is named, on B3LYP-D4's structures, which a learned potential proposed, and with B3LYP-D4's vibrations. Any CCSD(T) is Psi4 1.11's DLPNO, with MP2's correction to the basis limit and ωB97M-V's solvation. The separate reactants are the cluster alone, and the etchant with its waters, each at 1 mol/L but for water, which is pure. Every method's barrier is along the path whose top is the lowest found by ωB97M-V, though it may start from a minimum beside that path, and every method's highest free energy is on that same path, which needn't be the lowest by the other methods. These calculations missed their check against measurements. ωB97M-V's barriers are 13 kJ/mol (17%) off on average for molecules in water, and order 49 of 53 clearly different pairs rightly, but its differences are about as far off as the measured ones are large. Against films' etch rates it's 27 kJ/mol (30%) off for Si, Ge and their compounds, and 44 (54%) too low for metals' oxides. It orders only 24 of 35 clear pairs of films rightly, and wrongly makes nitride faster than silica in dilute HF, and Ge slower than Si in H₂O₂."], "members": [{"member": "GeH₃–GeH₃", "ωB97M-V": 154.9, "PBE0-D3(BJ)": 157.5, "r²SCAN-D4": 154.8, "LC-ωPBE-D3(BJ)": 175.9, "ωB97M-V in C-PCM": 150.9}, {"member": "GeH₂(OH)–GeH₃", "ωB97M-V": 132.1, "PBE0-D3(BJ)": 135.6, "r²SCAN-D4": 125.6, "LC-ωPBE-D3(BJ)": 155.1, "ωB97M-V in C-PCM": 127.7}, {"member": "GeH(OH)₂–GeH₃", "ωB97M-V": 130.3, "PBE0-D3(BJ)": 127.5, "r²SCAN-D4": 117.7, "LC-ωPBE-D3(BJ)": 152.1, "ωB97M-V in C-PCM": 117.0}, {"member": "Ge(OH)₃–GeH₃", "ωB97M-V": 145.2, "PBE0-D3(BJ)": 141.9, "r²SCAN-D4": 131.3, "LC-ωPBE-D3(BJ)": 166.6, "ωB97M-V in C-PCM": 127.0}], "agreement": {"margin": 4.0, "all methods": {"on_each_member's_sign": {"agree": 4, "disagree": 0}, "on_each_pair's_order": {"agree": 4, "disagree": 0, "too_close_to_tell": 2}}, "PBE0-D3(BJ) against ωB97M-V": {"on_each_member's_sign": {"agree": 4, "disagree": 0}, "on_each_pair's_order": {"agree": 5, "disagree": 0, "too_close_to_tell": 1}, "mean_difference": 0.0, "mean_absolute_difference_as_percent_of_the_mean_size": 2.2, "mean_absolute_difference_in_changes_between_members_as_percent_of_their_mean_size": 29.7}, "r²SCAN-D4 against ωB97M-V": {"on_each_member's_sign": {"agree": 4, "disagree": 0}, "on_each_pair's_order": {"agree": 5, "disagree": 0, "too_close_to_tell": 1}, "mean_difference": -8.27, "mean_absolute_difference_as_percent_of_the_mean_size": 5.9, "mean_absolute_difference_in_changes_between_members_as_percent_of_their_mean_size": 54.7}, "LC-ωPBE-D3(BJ) against ωB97M-V": {"on_each_member's_sign": {"agree": 4, "disagree": 0}, "on_each_pair's_order": {"agree": 5, "disagree": 0, "too_close_to_tell": 1}, "mean_difference": 21.8, "mean_absolute_difference_as_percent_of_the_mean_size": 15.5, "mean_absolute_difference_in_changes_between_members_as_percent_of_their_mean_size": 7.4}, "ωB97M-V in C-PCM against ωB97M-V": {"on_each_member's_sign": {"agree": 4, "disagree": 0}, "on_each_pair's_order": {"agree": 4, "disagree": 0, "too_close_to_tell": 2}, "mean_difference": -9.97, "mean_absolute_difference_as_percent_of_the_mean_size": 7.1, "mean_absolute_difference_in_changes_between_members_as_percent_of_their_mean_size": 59.3}}}]}